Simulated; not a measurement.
{"formula": "Zr3Mn2Rh", "space_group": "P4/mmm", "property": "orbital make-up of the electronic states", "method": {"name": "r²SCAN, with Löwdin's projections of the states", "program": "our DFT code", "known_error": "In our tests on 61 crystals, our DFT code and VASP agreed within 0.05 eV on a centre and 1 point on a share nine times in ten, but another choice of orbitals often changes a share by 10 to 60% of itself, and typically moves a centre by 0.1 eV, or by 0.3 for an early metal's d and 0.7 for a metal's p."}, "notes": ["Our DFT code projects the states on free atoms' orbitals, made orthogonal by Löwdin's method, and our own script averages over energy, so counts and shares are approximate.", "A shell's centre is the mean energy of the middle 80% of its filled states, over all its element's atoms, and its marks are the means around their 10% and 90% points. Its count includes its share of the bonds, so a formally empty shell has one too.", "Energies are from the Fermi level, and states are counted down to −12 eV, or −17 for Zr 4d. A shell may have gaps between its marks, so its centre is a mean and needn't be a level. Weight in a distant band can pull a mark far out, and the centre too.", "Densities of states are of both spins, and are converged to about 5%, except beside narrow peaks and in dips. Those at the Fermi level are averaged over about 0.1 eV, so beside a steep edge they take in its tail.", "The rest of the states lies in shells that aren't named, such as most elements' outer s, or in no orbital, as between the atoms. Most metals' empty p shells aren't projected on, so their neighbours' counts and shares take in part of that weight.", "The remaining notes are on the crystal's structure and ground state.", "r²SCAN can give a metal moments that are too large, or that the real one lacks, and can choose the wrong order.", "r²SCAN's large moments on Mn made several metals' volumes over 5% too large in our tests."], "caution": "The crystal's structure or ground state is in some doubt; see the notes after the results.", "structure": {"cell": {"a": 3.256, "c": 10.367}, "sites": [["Zr", "1a", 0, 0, 0], ["Zr", "2g", 0, 0, 0.3404], ["Mn", "2h", 0.5, 0.5, 0.1762], ["Rh", "1d", 0.5, 0.5, 0.5]], "relaxed_in": "r²SCAN", "starting_structure": "a guess, made by putting other elements into a known structure and scaling its cell"}, "values": {"filled_shells": {"Zr 4d": {"electrons_per_atom": 3.1, "centre_eV": -2.16, "lower_mark_eV": -4.1, "upper_mark_eV": -0.4}, "Mn 3d": {"electrons_per_atom": 5.6, "centre_eV": -2.62, "lower_mark_eV": -3.6, "upper_mark_eV": -0.8}, "Rh 4d": {"electrons_per_atom": 8.3, "centre_eV": -3.15, "lower_mark_eV": -4.3, "upper_mark_eV": -1.5}}, "states_at_the_fermi_level_per_eV_per_atom": 0.88, "mean_states_per_eV_per_atom_in_ranges_from_the_fermi_level": {"−1.5 to 0 eV": 0.83, "−0.3 to 0 eV": 0.93, "0 to 0.3 eV": 0.91, "0 to 1.5 eV": 1.05}, "shares_at_the_fermi_level_percent": {"Zr 4d": 44, "Mn 3d": 32, "Rh 4d": 8, "the rest": 17}, "states_at_the_fermi_level_per_eV_per_atom_of_its_element": {"Zr 4d": 0.77, "Mn 3d": 0.83, "Rh 4d": 0.42}}, "ground_state": {"method": "r²SCAN", "program": "our DFT code", "energy_above_hull_meV_per_atom": 88, "magnetic_order": "antiferromagnetic", "kind_of_order_is_decided_in_this_method": false}, "notes_on_the_results": {"notes": ["Within 1.5 eV of the Fermi level the density of states, per eV and atom and averaged over about 0.1 eV, is highest (1.34) at +1.00 eV. Within 1.5 eV of the Fermi level it is lowest (0.55) at −1.20 eV.", "The remaining notes are on the crystal's structure and ground state.", "The magnetic order is undecided, since the lowest states are too close to rank with confidence."]}, "run_times": {"this_property": ["Our DFT code, r²SCAN single point with density of states (12 atoms, 363 k-points, 1,600-point k-mesh for the density of states, spin-polarised): 40 s on 16 vCPUs (AMD EPYC)."]}}